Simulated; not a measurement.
{"formula": "Y2RuIrGe2", "space_group": "Pmc2_1", "property": "orbital make-up of the electronic states", "method": {"name": "r²SCAN, with Löwdin's projections of the states", "program": "our DFT code", "known_error": "In our tests on 61 crystals, our DFT code and VASP agreed within 0.05 eV on a centre and 1 point on a share nine times in ten, but another choice of orbitals often changes a share by 10 to 60% of itself, and typically moves a centre by 0.1 eV, or by 0.3 for an early metal's d and 0.7 for a metal's p."}, "notes": ["Our DFT code projects the states on free atoms' orbitals, made orthogonal by Löwdin's method, and our own script averages over energy, so counts and shares are approximate.", "A shell's centre is the mean energy of the middle 80% of its filled states, over all its element's atoms, and its marks are the means around their 10% and 90% points. Its count includes its share of the bonds, so a formally empty shell has one too.", "Energies are from the Fermi level, and states are counted down to −12 eV, or −17 for Y 4d, Ge 4s and Ge 4p. A shell may have gaps between its marks, so its centre is a mean and needn't be a level. Weight in a distant band can pull a mark far out, and the centre too.", "Densities of states are of both spins, and are converged to about 5%, except beside narrow peaks and in dips. Those at the Fermi level are averaged over about 0.1 eV, so beside a steep edge they take in its tail.", "The rest of the states lies in shells that aren't named, such as most elements' outer s, or in no orbital, as between the atoms. Most metals' empty p shells aren't projected on, so their neighbours' counts and shares take in part of that weight.", "The d shell of Y is wide enough to take in part of the neighbours' states, so its weight in the filled states and at the Fermi level can be too high.", "These states are calculated without spin–orbit coupling, which would split Ir 5d."], "structure": {"cell": {"a": 4.352, "b": 7.381, "c": 6.97}, "sites": [["Y", "2a", 0, 0.059, 0], ["Y", "2b", 0.5, 0.4415, 0.0129], ["Ru", "2a", 0, 0.312, 0.66], ["Ir", "2b", 0.5, 0.186, 0.3481], ["Ge", "2a", 0, 0.3622, 0.3035], ["Ge", "2b", 0.5, 0.1452, 0.7105]], "relaxed_in": "r²SCAN", "starting_structure": "a guess, made by putting other elements into another crystal's structure, and relaxing or resizing it with learned potentials"}, "values": {"filled_shells": {"Y 4d": {"electrons_per_atom": 2.1, "centre_eV": -2.46, "lower_mark_eV": -7.2, "upper_mark_eV": -0.4}, "Ru 4d": {"electrons_per_atom": 7.5, "centre_eV": -2.08, "lower_mark_eV": -4.2, "upper_mark_eV": -0.7}, "Ir 5d": {"electrons_per_atom": 8.1, "centre_eV": -2.82, "lower_mark_eV": -4.5, "upper_mark_eV": -1.1}, "Ge 4s": {"electrons_per_atom": 1.3, "centre_eV": -9.28, "lower_mark_eV": -10.0, "upper_mark_eV": -5.7}, "Ge 4p": {"electrons_per_atom": 2.9, "centre_eV": -3.34, "lower_mark_eV": -5.1, "upper_mark_eV": -0.7}}, "states_at_the_fermi_level_per_eV_per_atom": 0.44, "mean_states_per_eV_per_atom_in_ranges_from_the_fermi_level": {"−1.5 to 0 eV": 0.78, "−0.3 to 0 eV": 0.44, "0 to 0.3 eV": 0.4, "0 to 1.5 eV": 0.48}, "shares_at_the_fermi_level_percent": {"Y 4d": 34, "Ge 4p": 23, "Ru 4d": 21, "Ir 5d": 10, "Ge 4s": 2, "the rest": 9}, "states_at_the_fermi_level_per_eV_per_atom_of_its_element": {"Y 4d": 0.45, "Ru 4d": 0.56, "Ir 5d": 0.27, "Ge 4s": 0.03, "Ge 4p": 0.3}}, "ground_state": {"method": "r²SCAN", "program": "our DFT code", "energy_above_hull_meV_per_atom": 15, "magnetic_order": "none"}, "notes_on_the_results": {"notes": ["Within 1.5 eV of the Fermi level the density of states, per eV and atom and averaged over about 0.1 eV, is highest (1.06) at −1.20 eV. Within 1.5 eV of the Fermi level it is lowest (0.36) at +0.35 eV."]}, "run_times": {"this_property": ["Our DFT code, r²SCAN single point with density of states (12 atoms, 200 k-points, 1,350-point k-mesh for the density of states): 61 s on 16 vCPUs (AMD EPYC)."]}}